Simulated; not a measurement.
{"series": "Thermal ALD from Mo(CO)6 and SiHCl3 and then H2", "what_changes": "the film or its face", "about": "These values are gathered from the members' own records, and the series may have further members that aren't given here. A pair of members is compared in the methods that have both. The methods disagree on it if two put it in opposite orders, each by more than any stated margin, and it's otherwise too close to tell if one is within that margin. Signs are counted likewise. A percentage is null where the mean size is within the margin. Agreement between methods doesn't show that they're right.", "quantities": [{"quantity": "the lowest temperature at which the film grows, limited or not, in K", "methods_and_checks": ["Our own mean-field simulations of thermal ALD on one face of the film, every 25 °C from 50 to 650 °C, with rate constants from plane-wave DFT: rev-vdW-DF2's structures and vibrations, and each functional's single points. Doses are 10 Pa of the precursor for 2 s and 100 Pa of each co-reactant for 10 s. optB88-vdW is close kin to rev-vdW-DF2, and RPBE has no dispersion, which can give a molecule a false barrier to landing. The model has only the film's own surface and buries free carbon only where a quantity says so, so it can miss the decomposition that ends a real window. It assumes that by-products never return, so that an uphill cycle can run, that a dose of Si or B limits itself, and that just one layer of a compound film can react in a cycle, and mixes freely. It also assumes that H and a co-reactant's own species don't crowd the precursor's, though in DFT's layers they do. Many windows rest on that, so a note gives rev-vdW-DF2's value with shared crowding where it differs. Each cycle has its own list of steps, whose choice can change a carbon-bearing precursor's growth hundreds of times, and decide whether there is any. A full layer can jam, since a step's products need their whole size in it, which can give a false lack of growth. Growth can be very sensitive to those sizes: making one residue 7% smaller cut one cycle's a hundredfold, and giving fragments that differ only in H their own sizes, in place of one, moved some onsets by over 200 K, in several functionals alike. Growth counts as the film's where it's near its composition, the precursor doesn't go on depositing with its residues, and no one foreign solid stays favoured, with over one atom a nm² of its foreign elements on the face, through all the doses (in unlimited growth, the precursor's) of the last cycle, or of most of the last ones where they swing. One usually is after some dose, so a real film may be impure. Growth doesn't count as self-limited where a longer dose of the precursor, or of a co-reactant with Al or Zn, was found to raise the deposit steeply, to several layers. All four functionals put every checked deposition from a halide, a carbonyl or RuO4 too far uphill, by about half of its enthalpy's mean size, so a lack of growth, or etching, may be false even where they agree. This model missed our pass mark against published processes (70% of each outcome right, and temperatures within 50 K, better than guessing their median and 75% in order). So did an earlier version, whose cases guided its changes. It ran at its own doses, on flat faces, and is fitted to no case, but wasn't built blind to any. Growth counted, self-limited or not, at any temperature that the paper tried, unless one foreign solid stayed favoured. The figures are rev-vdW-DF2's. Its new cases are too few for a pass. Of 6 processes that grew the metal, it grew it in 3, but all of those are just old cases with one more dose. In 6 that grew an oxide or a nitride, it grew no metal, but nothing else either. For 7 precursors, its temperatures of decomposition were a mean 219 K from the published ones (42% of the absolute temperature; +162 K with its sign), or 120 K (23%; +40 K) if their carbon can become graphite, against 85 K for guessing their median. Many of the published ones are only upper bounds, and one is disputed. On the old cases, which are no test of the changes, it grew the metal in 19 of the 24 that did (RPBE in 4, and rev-vdW-DF2 in 2 if every adsorbate crowds every other), and wrongly in 3 of the 11 that didn't. It was off by 78 K (16%; +58 K) in 18 lowest reported temperatures of growth, against 47 K for guessing, and by 267 K (50%; +255 K) in 8 of decomposition, or 126 K (24%; +37 K) with graphite, against 86 K. Temperatures outside 50 to 650 °C count as those ends, and without graphite 9 of the 15 precursors didn't decompose below 650 °C. Most of the processes that grew the metal burn the ligands of Ru, Rh or Ir, and none confirms the model's growth from a chloride, or of a silicide or an aluminide. The model also missed our pass mark on published processes for Co, Cu, Ni, Pt, W and four nitrides, with no silicide or aluminide among them. They were listed beforehand, but the model was then changed after runs on closely related cycles, and a few weren't calculated. In rev-vdW-DF2 it grew the metal in 13 of 15 that did (7 if every adsorbate crowds every other, and 4 in RPBE), though two of those were only a Cu precursor's own decomposition. The count stayed at 13 until more of nitrogen's steps were added, which made it 14, but that came after these results had been seen, so the gain is no test. It grew the metal in just 2 of 12 more that had been set aside as poorer tests. It grew a conducting nitride in 2 of 10 that did, and only from 450 °C. Of 28 that gave an oxide, another nitride or nothing, it wrongly grew the conductor in 11 (4 with that crowding), and nothing in 14. With O₂ or O₃ as the only co-reactant, all 12 processes of Co, Cu, Ni and W really gave oxides, but it gave the metal in 7. It was off by a mean 122 K (23% of the absolute temperature; +89 K with its sign) in 11 lowest reported temperatures of growth, most of all on the nitrides, against 79 K for guessing their median. In 11 temperatures of decomposition, many only bounds and none on Cu or Ni, it was off by 264 K (51%; +264 K), or 135 K (26%; +84 K) with graphite, against 66 K. Those figures count as 650 °C the 2 that didn't grow below that, and the 7 that didn't decompose (1 with graphite)."], "members": [{"member": "Mo₃Si(110)", "note": "None up to 923 K in rev-vdW-DF2, r²SCAN+rVV10 and RPBE. Any metal from the precursor by itself grows at this compound face's rates, though it would soon cover the face, so such growth may be false. The precursor's carbon has no sink in the model's main runs, so any that stays shuts the face, and limits the growth by assumption. A lack of deposition by the precursor alone, or a window's upper end, is therefore no sign that it's stable. In the other limit, if its carbon can also become graphite with no barrier, which may be too easy, the precursor alone still stops up to 650 °C in rev-vdW-DF2. Other residues, or fragments that don't reach bare C, can still shut the face, so that is no sign of stability either. ", "optB88-vdW": 873.0}, {"member": "Mo₅Si₃(110)", "note": "None up to 923 K in rev-vdW-DF2 and RPBE. Any metal from the precursor by itself grows at this compound face's rates, though it would soon cover the face, so such growth may be false. The precursor's carbon has no sink in the model's main runs, so any that stays shuts the face, and limits the growth by assumption. A lack of deposition by the precursor alone, or a window's upper end, is therefore no sign that it's stable. In the other limit, if its carbon can also become graphite with no barrier, which may be too easy, the precursor alone first goes on depositing at 450 °C in rev-vdW-DF2. Only bare C atoms and chains become graphite, so any other fragments can jam the face, and delay that by over 100 K. ", "r²SCAN+rVV10": 698.0, "optB88-vdW": 623.0}, {"member": "hexagonal MoSi₂(10-11)", "note": "None up to 923 K in rev-vdW-DF2, r²SCAN+rVV10, optB88-vdW and RPBE. The precursor's carbon has no sink in the model's main runs, so any that stays shuts the face, and limits the growth by assumption. A lack of deposition by the precursor alone, or a window's upper end, is therefore no sign that it's stable. In the other limit, if its carbon can also become graphite with no barrier, which may be too easy, the precursor alone still stops up to 650 °C in rev-vdW-DF2. Other residues, or fragments that don't reach bare C, can still shut the face, so that is no sign of stability either. "}, {"member": "tetragonal MoSi₂(110)", "note": "None up to 923 K in rev-vdW-DF2, r²SCAN+rVV10, optB88-vdW and RPBE. With shared crowding, 523 K. The cycles already deposit from 498 K in rev-vdW-DF2 (solid C), 498 K in r²SCAN+rVV10 (solid SiO2) and 498 K in optB88-vdW (solid C), and only the favouring of that solid keeps this from counting. How much of it would form wasn't calculated. Any metal from the precursor by itself grows at this compound face's rates, though it would soon cover the face, so such growth may be false. The precursor's carbon has no sink in the model's main runs, so any that stays shuts the face, and limits the growth by assumption. A lack of deposition by the precursor alone, or a window's upper end, is therefore no sign that it's stable. In the other limit, if its carbon can also become graphite with no barrier, which may be too easy, the precursor alone first goes on depositing at 225 °C in rev-vdW-DF2. Only bare C atoms and chains become graphite, so any other fragments can jam the face, and delay that by over 100 K. In rev-vdW-DF2 at 375 to 400 °C a dose converts or removes nearly all of the main solid in the one layer within reach, so with a deeper reach it might go on."}, {"member": "tetragonal MoSi₂(112)", "note": "None up to 923 K in rev-vdW-DF2, r²SCAN+rVV10, optB88-vdW and RPBE. The precursor's carbon has no sink in the model's main runs, so any that stays shuts the face, and limits the growth by assumption. A lack of deposition by the precursor alone, or a window's upper end, is therefore no sign that it's stable. In the other limit, if its carbon can also become graphite with no barrier, which may be too easy, the precursor alone still stops up to 650 °C in rev-vdW-DF2. Other residues, or fragments that don't reach bare C, can still shut the face, so that is no sign of stability either. "}]}, {"quantity": "the lowest temperature at which the precursor by itself goes on depositing its metal, or a carbide, nitride, oxide or phosphide of it, in K", "methods_and_checks": ["Our own mean-field simulations of thermal ALD on one face of the film, every 25 °C from 50 to 650 °C, with rate constants from plane-wave DFT: rev-vdW-DF2's structures and vibrations, and each functional's single points. Doses are 10 Pa of the precursor for 2 s and 100 Pa of each co-reactant for 10 s. optB88-vdW is close kin to rev-vdW-DF2, and RPBE has no dispersion, which can give a molecule a false barrier to landing. The model has only the film's own surface and buries free carbon only where a quantity says so, so it can miss the decomposition that ends a real window. It assumes that by-products never return, so that an uphill cycle can run, that a dose of Si or B limits itself, and that just one layer of a compound film can react in a cycle, and mixes freely. It also assumes that H and a co-reactant's own species don't crowd the precursor's, though in DFT's layers they do. Many windows rest on that, so a note gives rev-vdW-DF2's value with shared crowding where it differs. Each cycle has its own list of steps, whose choice can change a carbon-bearing precursor's growth hundreds of times, and decide whether there is any. A full layer can jam, since a step's products need their whole size in it, which can give a false lack of growth. Growth can be very sensitive to those sizes: making one residue 7% smaller cut one cycle's a hundredfold, and giving fragments that differ only in H their own sizes, in place of one, moved some onsets by over 200 K, in several functionals alike. Growth counts as the film's where it's near its composition, the precursor doesn't go on depositing with its residues, and no one foreign solid stays favoured, with over one atom a nm² of its foreign elements on the face, through all the doses (in unlimited growth, the precursor's) of the last cycle, or of most of the last ones where they swing. One usually is after some dose, so a real film may be impure. Growth doesn't count as self-limited where a longer dose of the precursor, or of a co-reactant with Al or Zn, was found to raise the deposit steeply, to several layers. All four functionals put every checked deposition from a halide, a carbonyl or RuO4 too far uphill, by about half of its enthalpy's mean size, so a lack of growth, or etching, may be false even where they agree. This model missed our pass mark against published processes (70% of each outcome right, and temperatures within 50 K, better than guessing their median and 75% in order). So did an earlier version, whose cases guided its changes. It ran at its own doses, on flat faces, and is fitted to no case, but wasn't built blind to any. Growth counted, self-limited or not, at any temperature that the paper tried, unless one foreign solid stayed favoured. The figures are rev-vdW-DF2's. Its new cases are too few for a pass. Of 6 processes that grew the metal, it grew it in 3, but all of those are just old cases with one more dose. In 6 that grew an oxide or a nitride, it grew no metal, but nothing else either. For 7 precursors, its temperatures of decomposition were a mean 219 K from the published ones (42% of the absolute temperature; +162 K with its sign), or 120 K (23%; +40 K) if their carbon can become graphite, against 85 K for guessing their median. Many of the published ones are only upper bounds, and one is disputed. On the old cases, which are no test of the changes, it grew the metal in 19 of the 24 that did (RPBE in 4, and rev-vdW-DF2 in 2 if every adsorbate crowds every other), and wrongly in 3 of the 11 that didn't. It was off by 78 K (16%; +58 K) in 18 lowest reported temperatures of growth, against 47 K for guessing, and by 267 K (50%; +255 K) in 8 of decomposition, or 126 K (24%; +37 K) with graphite, against 86 K. Temperatures outside 50 to 650 °C count as those ends, and without graphite 9 of the 15 precursors didn't decompose below 650 °C. Most of the processes that grew the metal burn the ligands of Ru, Rh or Ir, and none confirms the model's growth from a chloride, or of a silicide or an aluminide. The model also missed our pass mark on published processes for Co, Cu, Ni, Pt, W and four nitrides, with no silicide or aluminide among them. They were listed beforehand, but the model was then changed after runs on closely related cycles, and a few weren't calculated. In rev-vdW-DF2 it grew the metal in 13 of 15 that did (7 if every adsorbate crowds every other, and 4 in RPBE), though two of those were only a Cu precursor's own decomposition. The count stayed at 13 until more of nitrogen's steps were added, which made it 14, but that came after these results had been seen, so the gain is no test. It grew the metal in just 2 of 12 more that had been set aside as poorer tests. It grew a conducting nitride in 2 of 10 that did, and only from 450 °C. Of 28 that gave an oxide, another nitride or nothing, it wrongly grew the conductor in 11 (4 with that crowding), and nothing in 14. With O₂ or O₃ as the only co-reactant, all 12 processes of Co, Cu, Ni and W really gave oxides, but it gave the metal in 7. It was off by a mean 122 K (23% of the absolute temperature; +89 K with its sign) in 11 lowest reported temperatures of growth, most of all on the nitrides, against 79 K for guessing their median. In 11 temperatures of decomposition, many only bounds and none on Cu or Ni, it was off by 264 K (51%; +264 K), or 135 K (26%; +84 K) with graphite, against 66 K. Those figures count as 650 °C the 2 that didn't grow below that, and the 7 that didn't decompose (1 with graphite)."], "members": [{"member": "Mo₃Si(110)", "note": "No temperature can be given in rev-vdW-DF2, r²SCAN+rVV10 and RPBE. Any metal from the precursor by itself grows at this compound face's rates, though it would soon cover the face, so such growth may be false. The precursor's carbon has no sink in the model's main runs, so any that stays shuts the face, and limits the growth by assumption. A lack of deposition by the precursor alone, or a window's upper end, is therefore no sign that it's stable. In the other limit, if its carbon can also become graphite with no barrier, which may be too easy, the precursor alone still stops up to 650 °C in rev-vdW-DF2. Other residues, or fragments that don't reach bare C, can still shut the face, so that is no sign of stability either.", "optB88-vdW": 873.0}, {"member": "Mo₅Si₃(110)", "note": "No temperature can be given in RPBE. Any metal from the precursor by itself grows at this compound face's rates, though it would soon cover the face, so such growth may be false. The precursor's carbon has no sink in the model's main runs, so any that stays shuts the face, and limits the growth by assumption. A lack of deposition by the precursor alone, or a window's upper end, is therefore no sign that it's stable. In the other limit, if its carbon can also become graphite with no barrier, which may be too easy, the precursor alone first goes on depositing at 450 °C in rev-vdW-DF2. Only bare C atoms and chains become graphite, so any other fragments can jam the face, and delay that by over 100 K.", "rev-vdW-DF2": 723.0, "r²SCAN+rVV10": 648.0}, {"member": "hexagonal MoSi₂(10-11)", "note": "No temperature can be given in rev-vdW-DF2, r²SCAN+rVV10, optB88-vdW and RPBE. The precursor's carbon has no sink in the model's main runs, so any that stays shuts the face, and limits the growth by assumption. A lack of deposition by the precursor alone, or a window's upper end, is therefore no sign that it's stable. In the other limit, if its carbon can also become graphite with no barrier, which may be too easy, the precursor alone still stops up to 650 °C in rev-vdW-DF2. Other residues, or fragments that don't reach bare C, can still shut the face, so that is no sign of stability either."}, {"member": "tetragonal MoSi₂(110)", "note": "No temperature can be given in RPBE. Any metal from the precursor by itself grows at this compound face's rates, though it would soon cover the face, so such growth may be false. The precursor's carbon has no sink in the model's main runs, so any that stays shuts the face, and limits the growth by assumption. A lack of deposition by the precursor alone, or a window's upper end, is therefore no sign that it's stable. In the other limit, if its carbon can also become graphite with no barrier, which may be too easy, the precursor alone first goes on depositing at 225 °C in rev-vdW-DF2. Only bare C atoms and chains become graphite, so any other fragments can jam the face, and delay that by over 100 K.", "rev-vdW-DF2": 498.0, "r²SCAN+rVV10": 523.0, "optB88-vdW": 498.0}, {"member": "tetragonal MoSi₂(112)", "note": "No temperature can be given in rev-vdW-DF2, r²SCAN+rVV10, optB88-vdW and RPBE. The precursor's carbon has no sink in the model's main runs, so any that stays shuts the face, and limits the growth by assumption. A lack of deposition by the precursor alone, or a window's upper end, is therefore no sign that it's stable. In the other limit, if its carbon can also become graphite with no barrier, which may be too easy, the precursor alone still stops up to 650 °C in rev-vdW-DF2. Other residues, or fragments that don't reach bare C, can still shut the face, so that is no sign of stability either."}]}, {"quantity": "the lowest temperature at which the precursor by itself goes on depositing if its carbon can also become graphite with no barrier, in K", "methods_and_checks": ["Our own mean-field simulations of thermal ALD on one face of the film, every 25 °C from 50 to 650 °C, with rate constants from plane-wave DFT: rev-vdW-DF2's structures and vibrations, and each functional's single points. Doses are 10 Pa of the precursor for 2 s and 100 Pa of each co-reactant for 10 s. optB88-vdW is close kin to rev-vdW-DF2, and RPBE has no dispersion, which can give a molecule a false barrier to landing. The model has only the film's own surface and buries free carbon only where a quantity says so, so it can miss the decomposition that ends a real window. It assumes that by-products never return, so that an uphill cycle can run, that a dose of Si or B limits itself, and that just one layer of a compound film can react in a cycle, and mixes freely. It also assumes that H and a co-reactant's own species don't crowd the precursor's, though in DFT's layers they do. Many windows rest on that, so a note gives rev-vdW-DF2's value with shared crowding where it differs. Each cycle has its own list of steps, whose choice can change a carbon-bearing precursor's growth hundreds of times, and decide whether there is any. A full layer can jam, since a step's products need their whole size in it, which can give a false lack of growth. Growth can be very sensitive to those sizes: making one residue 7% smaller cut one cycle's a hundredfold, and giving fragments that differ only in H their own sizes, in place of one, moved some onsets by over 200 K, in several functionals alike. Growth counts as the film's where it's near its composition, the precursor doesn't go on depositing with its residues, and no one foreign solid stays favoured, with over one atom a nm² of its foreign elements on the face, through all the doses (in unlimited growth, the precursor's) of the last cycle, or of most of the last ones where they swing. One usually is after some dose, so a real film may be impure. Growth doesn't count as self-limited where a longer dose of the precursor, or of a co-reactant with Al or Zn, was found to raise the deposit steeply, to several layers. All four functionals put every checked deposition from a halide, a carbonyl or RuO4 too far uphill, by about half of its enthalpy's mean size, so a lack of growth, or etching, may be false even where they agree. This model missed our pass mark against published processes (70% of each outcome right, and temperatures within 50 K, better than guessing their median and 75% in order). So did an earlier version, whose cases guided its changes. It ran at its own doses, on flat faces, and is fitted to no case, but wasn't built blind to any. Growth counted, self-limited or not, at any temperature that the paper tried, unless one foreign solid stayed favoured. The figures are rev-vdW-DF2's. Its new cases are too few for a pass. Of 6 processes that grew the metal, it grew it in 3, but all of those are just old cases with one more dose. In 6 that grew an oxide or a nitride, it grew no metal, but nothing else either. For 7 precursors, its temperatures of decomposition were a mean 219 K from the published ones (42% of the absolute temperature; +162 K with its sign), or 120 K (23%; +40 K) if their carbon can become graphite, against 85 K for guessing their median. Many of the published ones are only upper bounds, and one is disputed. On the old cases, which are no test of the changes, it grew the metal in 19 of the 24 that did (RPBE in 4, and rev-vdW-DF2 in 2 if every adsorbate crowds every other), and wrongly in 3 of the 11 that didn't. It was off by 78 K (16%; +58 K) in 18 lowest reported temperatures of growth, against 47 K for guessing, and by 267 K (50%; +255 K) in 8 of decomposition, or 126 K (24%; +37 K) with graphite, against 86 K. Temperatures outside 50 to 650 °C count as those ends, and without graphite 9 of the 15 precursors didn't decompose below 650 °C. Most of the processes that grew the metal burn the ligands of Ru, Rh or Ir, and none confirms the model's growth from a chloride, or of a silicide or an aluminide. The model also missed our pass mark on published processes for Co, Cu, Ni, Pt, W and four nitrides, with no silicide or aluminide among them. They were listed beforehand, but the model was then changed after runs on closely related cycles, and a few weren't calculated. In rev-vdW-DF2 it grew the metal in 13 of 15 that did (7 if every adsorbate crowds every other, and 4 in RPBE), though two of those were only a Cu precursor's own decomposition. The count stayed at 13 until more of nitrogen's steps were added, which made it 14, but that came after these results had been seen, so the gain is no test. It grew the metal in just 2 of 12 more that had been set aside as poorer tests. It grew a conducting nitride in 2 of 10 that did, and only from 450 °C. Of 28 that gave an oxide, another nitride or nothing, it wrongly grew the conductor in 11 (4 with that crowding), and nothing in 14. With O₂ or O₃ as the only co-reactant, all 12 processes of Co, Cu, Ni and W really gave oxides, but it gave the metal in 7. It was off by a mean 122 K (23% of the absolute temperature; +89 K with its sign) in 11 lowest reported temperatures of growth, most of all on the nitrides, against 79 K for guessing their median. In 11 temperatures of decomposition, many only bounds and none on Cu or Ni, it was off by 264 K (51%; +264 K), or 135 K (26%; +84 K) with graphite, against 66 K. Those figures count as 650 °C the 2 that didn't grow below that, and the 7 that didn't decompose (1 with graphite)."], "members": [{"member": "Mo₃Si(110)", "note": "No temperature can be given in rev-vdW-DF2, r²SCAN+rVV10 and RPBE. Any metal from the precursor by itself grows at this compound face's rates, though it would soon cover the face, so such growth may be false. The precursor's carbon has no sink in the model's main runs, so any that stays shuts the face, and limits the growth by assumption. A lack of deposition by the precursor alone, or a window's upper end, is therefore no sign that it's stable. In the other limit, if its carbon can also become graphite with no barrier, which may be too easy, the precursor alone still stops up to 650 °C in rev-vdW-DF2. Other residues, or fragments that don't reach bare C, can still shut the face, so that is no sign of stability either.", "optB88-vdW": 873.0}, {"member": "Mo₅Si₃(110)", "note": "No temperature can be given in RPBE. Any metal from the precursor by itself grows at this compound face's rates, though it would soon cover the face, so such growth may be false. The precursor's carbon has no sink in the model's main runs, so any that stays shuts the face, and limits the growth by assumption. A lack of deposition by the precursor alone, or a window's upper end, is therefore no sign that it's stable. In the other limit, if its carbon can also become graphite with no barrier, which may be too easy, the precursor alone first goes on depositing at 450 °C in rev-vdW-DF2. Only bare C atoms and chains become graphite, so any other fragments can jam the face, and delay that by over 100 K.", "rev-vdW-DF2": 723.0, "r²SCAN+rVV10": 648.0}, {"member": "hexagonal MoSi₂(10-11)", "note": "No temperature can be given in rev-vdW-DF2, r²SCAN+rVV10, optB88-vdW and RPBE. The precursor's carbon has no sink in the model's main runs, so any that stays shuts the face, and limits the growth by assumption. A lack of deposition by the precursor alone, or a window's upper end, is therefore no sign that it's stable. In the other limit, if its carbon can also become graphite with no barrier, which may be too easy, the precursor alone still stops up to 650 °C in rev-vdW-DF2. Other residues, or fragments that don't reach bare C, can still shut the face, so that is no sign of stability either."}, {"member": "tetragonal MoSi₂(110)", "note": "No temperature can be given in RPBE. Any metal from the precursor by itself grows at this compound face's rates, though it would soon cover the face, so such growth may be false. The precursor's carbon has no sink in the model's main runs, so any that stays shuts the face, and limits the growth by assumption. A lack of deposition by the precursor alone, or a window's upper end, is therefore no sign that it's stable. In the other limit, if its carbon can also become graphite with no barrier, which may be too easy, the precursor alone first goes on depositing at 225 °C in rev-vdW-DF2. Only bare C atoms and chains become graphite, so any other fragments can jam the face, and delay that by over 100 K.", "rev-vdW-DF2": 498.0, "r²SCAN+rVV10": 523.0, "optB88-vdW": 498.0}, {"member": "tetragonal MoSi₂(112)", "note": "No temperature can be given in rev-vdW-DF2, r²SCAN+rVV10, optB88-vdW and RPBE. The precursor's carbon has no sink in the model's main runs, so any that stays shuts the face, and limits the growth by assumption. A lack of deposition by the precursor alone, or a window's upper end, is therefore no sign that it's stable. In the other limit, if its carbon can also become graphite with no barrier, which may be too easy, the precursor alone still stops up to 650 °C in rev-vdW-DF2. Other residues, or fragments that don't reach bare C, can still shut the face, so that is no sign of stability either."}]}, {"quantity": "the width of the film's window of self-limited growth up to 400 °C, in K (25 for each temperature in it)", "methods_and_checks": ["Our own mean-field simulations of thermal ALD on one face of the film, every 25 °C from 50 to 650 °C, with rate constants from plane-wave DFT: rev-vdW-DF2's structures and vibrations, and each functional's single points. Doses are 10 Pa of the precursor for 2 s and 100 Pa of each co-reactant for 10 s. optB88-vdW is close kin to rev-vdW-DF2, and RPBE has no dispersion, which can give a molecule a false barrier to landing. The model has only the film's own surface and buries free carbon only where a quantity says so, so it can miss the decomposition that ends a real window. It assumes that by-products never return, so that an uphill cycle can run, that a dose of Si or B limits itself, and that just one layer of a compound film can react in a cycle, and mixes freely. It also assumes that H and a co-reactant's own species don't crowd the precursor's, though in DFT's layers they do. Many windows rest on that, so a note gives rev-vdW-DF2's value with shared crowding where it differs. Each cycle has its own list of steps, whose choice can change a carbon-bearing precursor's growth hundreds of times, and decide whether there is any. A full layer can jam, since a step's products need their whole size in it, which can give a false lack of growth. Growth can be very sensitive to those sizes: making one residue 7% smaller cut one cycle's a hundredfold, and giving fragments that differ only in H their own sizes, in place of one, moved some onsets by over 200 K, in several functionals alike. Growth counts as the film's where it's near its composition, the precursor doesn't go on depositing with its residues, and no one foreign solid stays favoured, with over one atom a nm² of its foreign elements on the face, through all the doses (in unlimited growth, the precursor's) of the last cycle, or of most of the last ones where they swing. One usually is after some dose, so a real film may be impure. Growth doesn't count as self-limited where a longer dose of the precursor, or of a co-reactant with Al or Zn, was found to raise the deposit steeply, to several layers. All four functionals put every checked deposition from a halide, a carbonyl or RuO4 too far uphill, by about half of its enthalpy's mean size, so a lack of growth, or etching, may be false even where they agree. This model missed our pass mark against published processes (70% of each outcome right, and temperatures within 50 K, better than guessing their median and 75% in order). So did an earlier version, whose cases guided its changes. It ran at its own doses, on flat faces, and is fitted to no case, but wasn't built blind to any. Growth counted, self-limited or not, at any temperature that the paper tried, unless one foreign solid stayed favoured. The figures are rev-vdW-DF2's. Its new cases are too few for a pass. Of 6 processes that grew the metal, it grew it in 3, but all of those are just old cases with one more dose. In 6 that grew an oxide or a nitride, it grew no metal, but nothing else either. For 7 precursors, its temperatures of decomposition were a mean 219 K from the published ones (42% of the absolute temperature; +162 K with its sign), or 120 K (23%; +40 K) if their carbon can become graphite, against 85 K for guessing their median. Many of the published ones are only upper bounds, and one is disputed. On the old cases, which are no test of the changes, it grew the metal in 19 of the 24 that did (RPBE in 4, and rev-vdW-DF2 in 2 if every adsorbate crowds every other), and wrongly in 3 of the 11 that didn't. It was off by 78 K (16%; +58 K) in 18 lowest reported temperatures of growth, against 47 K for guessing, and by 267 K (50%; +255 K) in 8 of decomposition, or 126 K (24%; +37 K) with graphite, against 86 K. Temperatures outside 50 to 650 °C count as those ends, and without graphite 9 of the 15 precursors didn't decompose below 650 °C. Most of the processes that grew the metal burn the ligands of Ru, Rh or Ir, and none confirms the model's growth from a chloride, or of a silicide or an aluminide. The model also missed our pass mark on published processes for Co, Cu, Ni, Pt, W and four nitrides, with no silicide or aluminide among them. They were listed beforehand, but the model was then changed after runs on closely related cycles, and a few weren't calculated. In rev-vdW-DF2 it grew the metal in 13 of 15 that did (7 if every adsorbate crowds every other, and 4 in RPBE), though two of those were only a Cu precursor's own decomposition. The count stayed at 13 until more of nitrogen's steps were added, which made it 14, but that came after these results had been seen, so the gain is no test. It grew the metal in just 2 of 12 more that had been set aside as poorer tests. It grew a conducting nitride in 2 of 10 that did, and only from 450 °C. Of 28 that gave an oxide, another nitride or nothing, it wrongly grew the conductor in 11 (4 with that crowding), and nothing in 14. With O₂ or O₃ as the only co-reactant, all 12 processes of Co, Cu, Ni and W really gave oxides, but it gave the metal in 7. It was off by a mean 122 K (23% of the absolute temperature; +89 K with its sign) in 11 lowest reported temperatures of growth, most of all on the nitrides, against 79 K for guessing their median. In 11 temperatures of decomposition, many only bounds and none on Cu or Ni, it was off by 264 K (51%; +264 K), or 135 K (26%; +84 K) with graphite, against 66 K. Those figures count as 650 °C the 2 that didn't grow below that, and the 7 that didn't decompose (1 with graphite)."], "members": [{"member": "Mo₃Si(110)", "note": "Any metal from the precursor by itself grows at this compound face's rates, though it would soon cover the face, so such growth may be false. The precursor's carbon has no sink in the model's main runs, so any that stays shuts the face, and limits the growth by assumption. A lack of deposition by the precursor alone, or a window's upper end, is therefore no sign that it's stable. In the other limit, if its carbon can also become graphite with no barrier, which may be too easy, the precursor alone still stops up to 650 °C in rev-vdW-DF2. Other residues, or fragments that don't reach bare C, can still shut the face, so that is no sign of stability either. ", "rev-vdW-DF2": 0.0, "r²SCAN+rVV10": 0.0, "optB88-vdW": 0.0, "RPBE": 0.0}, {"member": "Mo₅Si₃(110)", "note": "Any metal from the precursor by itself grows at this compound face's rates, though it would soon cover the face, so such growth may be false. The precursor's carbon has no sink in the model's main runs, so any that stays shuts the face, and limits the growth by assumption. A lack of deposition by the precursor alone, or a window's upper end, is therefore no sign that it's stable. In the other limit, if its carbon can also become graphite with no barrier, which may be too easy, the precursor alone first goes on depositing at 450 °C in rev-vdW-DF2. Only bare C atoms and chains become graphite, so any other fragments can jam the face, and delay that by over 100 K. ", "rev-vdW-DF2": 0.0, "r²SCAN+rVV10": 0.0, "optB88-vdW": 0.0, "RPBE": 0.0}, {"member": "hexagonal MoSi₂(10-11)", "note": "The precursor's carbon has no sink in the model's main runs, so any that stays shuts the face, and limits the growth by assumption. A lack of deposition by the precursor alone, or a window's upper end, is therefore no sign that it's stable. In the other limit, if its carbon can also become graphite with no barrier, which may be too easy, the precursor alone still stops up to 650 °C in rev-vdW-DF2. Other residues, or fragments that don't reach bare C, can still shut the face, so that is no sign of stability either. ", "rev-vdW-DF2": 0.0, "r²SCAN+rVV10": 0.0, "optB88-vdW": 0.0, "RPBE": 0.0}, {"member": "tetragonal MoSi₂(110)", "note": "Any metal from the precursor by itself grows at this compound face's rates, though it would soon cover the face, so such growth may be false. The precursor's carbon has no sink in the model's main runs, so any that stays shuts the face, and limits the growth by assumption. A lack of deposition by the precursor alone, or a window's upper end, is therefore no sign that it's stable. In the other limit, if its carbon can also become graphite with no barrier, which may be too easy, the precursor alone first goes on depositing at 225 °C in rev-vdW-DF2. Only bare C atoms and chains become graphite, so any other fragments can jam the face, and delay that by over 100 K. In rev-vdW-DF2 at 375 to 400 °C a dose converts or removes nearly all of the main solid in the one layer within reach, so with a deeper reach it might go on.", "rev-vdW-DF2": 0.0, "r²SCAN+rVV10": 0.0, "optB88-vdW": 0.0, "RPBE": 0.0}, {"member": "tetragonal MoSi₂(112)", "note": "The precursor's carbon has no sink in the model's main runs, so any that stays shuts the face, and limits the growth by assumption. A lack of deposition by the precursor alone, or a window's upper end, is therefore no sign that it's stable. In the other limit, if its carbon can also become graphite with no barrier, which may be too easy, the precursor alone still stops up to 650 °C in rev-vdW-DF2. Other residues, or fragments that don't reach bare C, can still shut the face, so that is no sign of stability either. ", "rev-vdW-DF2": 0.0, "r²SCAN+rVV10": 0.0, "optB88-vdW": 0.0, "RPBE": 0.0}], "agreement": {"margin": 25.0, "all methods but RPBE": {"on_each_member's_sign": {"agree": 0, "disagree": 0, "too_close_to_tell": 5}, "on_each_pair's_order": {"agree": 0, "disagree": 0, "too_close_to_tell": 10}}, "all methods": {"on_each_member's_sign": {"agree": 0, "disagree": 0, "too_close_to_tell": 5}, "on_each_pair's_order": {"agree": 0, "disagree": 0, "too_close_to_tell": 10}}, "r²SCAN+rVV10 against rev-vdW-DF2": {"on_each_member's_sign": {"agree": 0, "disagree": 0, "too_close_to_tell": 5}, "on_each_pair's_order": {"agree": 0, "disagree": 0, "too_close_to_tell": 10}, "mean_difference": 0.0, "mean_absolute_difference_as_percent_of_the_mean_size": null, "mean_absolute_difference_in_changes_between_members_as_percent_of_their_mean_size": null}, "optB88-vdW against rev-vdW-DF2": {"on_each_member's_sign": {"agree": 0, "disagree": 0, "too_close_to_tell": 5}, "on_each_pair's_order": {"agree": 0, "disagree": 0, "too_close_to_tell": 10}, "mean_difference": 0.0, "mean_absolute_difference_as_percent_of_the_mean_size": null, "mean_absolute_difference_in_changes_between_members_as_percent_of_their_mean_size": null}, "RPBE against rev-vdW-DF2": {"on_each_member's_sign": {"agree": 0, "disagree": 0, "too_close_to_tell": 5}, "on_each_pair's_order": {"agree": 0, "disagree": 0, "too_close_to_tell": 10}, "mean_difference": 0.0, "mean_absolute_difference_as_percent_of_the_mean_size": null, "mean_absolute_difference_in_changes_between_members_as_percent_of_their_mean_size": null}}}]}